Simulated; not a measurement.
{"formula": "NaLi5At6", "space_group": "C2/m", "property": "relaxed structure and formation energy", "method": {"name": "r²SCAN+rVV10", "program": "our DFT code", "known_error": "On compounds with a large volume per atom in our tests, it missed measured formation enthalpies by 0.06 eV per atom and volumes by 1.7% on average."}, "notes": ["A learned potential took the relaxation's first steps, and DFT finished it. No distortion of lower symmetry was looked for, except any that an order of spins or orbitals brings, so the crystal may be unstable against one.", "The values with spin–orbit coupling rest on a further run, with no atom moved. All the others leave it out. In our tests on six compounds, our DFT code and VASP differed by 0.01 eV per atom on average in the coupling's effect on the formation energy.", "The hull is built from a list of measured and predicted phases of these elements, in the same method. Most of those were relaxed by a learned potential and then loosely by DFT, which in a few left the potential's cell as it was.", "A label such as Li1 counts that element's sites, in the structure's order.", "The formation energy is relative to bcc Na, bcc Li and solid At₂ (a calculated form, as the solid has never been made).", "Our list of phases has no other structure of this formula, so none was compared.", "Nearly all the compounds of At from which the hull is built are copies of like elements' compounds, so a missing competing phase is likelier than usual.", "Spin–orbit coupling, left out unless a result names it, is strong in At. In our r²SCAN tests it raised four astatides' formation energies by 0.2 eV per At atom, lowered KAtF₄'s by as much, and narrowed the astatides' gaps by up to 0.9 eV.", "Astatine has no stable isotope, so this crystal is radioactive.", "The gap in r²SCAN+rVV10 is typically 20 to 30% too narrow, by our tests.", "With spin–orbit coupling a gap in r²SCAN+rVV10 is usually too narrow, so it needn't be nearer the real one than the gap without."], "values": {"formation_energy_eV_per_atom": -1.16, "energy_above_hull_meV_per_atom": 5, "band_gap_eV": 3.46, "gap_is_direct": true, "least_direct_gap_eV": 3.46, "density_g_per_cm3": 6.0, "volume_Å3_per_atom": 30.39, "magnetic_order": "none", "formation_energy_with_spin_orbit_eV_per_atom": -1.044, "band_gap_with_spin_orbit_eV": 2.56, "least_direct_gap_with_spin_orbit_eV": 2.56, "dimensions_of_bonding": 3, "is_polar": false, "nearest_neighbours_Å": {"Li–At": 3.02, "Na–At": 3.2}, "neighbours": {"Na": "6 At (4 at 3.20 and 2 at 3.22 Å) [NaAt₆ octahedron]", "Li1": "6 At (2 at 3.02 and 4 at 3.14 Å) [LiAt₆ octahedron, angles 87 to 93°]", "Li2": "6 At (4 at 3.10 and 2 at 3.14 Å) [LiAt₆ octahedron]", "Li3": "6 At (2 at 3.05, 2 at 3.11 and 2 at 3.14 Å) [LiAt₆ octahedron]", "At1": "5 Li (1 at 3.02, 2 at 3.11 and 2 at 3.14 Å) and 1 Na at 3.22 Å", "At2": "5 Li (1 at 3.05, 2 at 3.10 and 2 at 3.14 Å) and 1 Na at 3.20 Å"}, "lowest_mixture_of_other_formulas": [{"formula": "LiAt", "space_group": "P6_3/mmc", "share_of_atoms": 0.792, "formation_energy_eV_per_atom": -1.147, "structure_is_by_analogy": true}, {"formula": "Na4LiAt5", "space_group": "R-3m", "share_of_atoms": 0.208, "formation_energy_eV_per_atom": -1.233, "structure_is_by_analogy": true}], "energy_above_that_mixture_meV_per_atom": 5}, "structure": {"cell": {"a": 7.646, "b": 13.25, "c": 7.637, "beta": 109.47}, "sites": [["Na", "2a", 0, 0, 0], ["Li", "2d", 0, 0.5, 0.5], ["Li", "4g", 0, 0.3319, 0], ["Li", "4h", 0, 0.1651, 0.5], ["At", "4i", 0.2573, 0, 0.7416], ["At", "8j", 0.2427, 0.3282, 0.746]], "relaxed_in": "r²SCAN+rVV10", "before_relaxation": {"source": "a guess, made by putting other elements into another crystal's structure, with its cell estimated from like compounds, by learned potentials and a fit to DFT's volumes", "space_group": "C2/m", "cell": {"a": 7.715, "b": 13.376, "c": 7.702, "beta": 109.5}, "sites": [["Na", "2a", 0, 0, 0], ["Li", "2d", 0, 0.5, 0.5], ["Li", "4g", 0, 0.3286, 0], ["Li", "4h", 0, 0.161, 0.5], ["At", "4i", 0.26, 0, 0.741], ["At", "8j", 0.2398, 0.327, 0.7442]]}}, "notes_on_the_results": {"notes": ["The relaxed crystal is itself among the listed phases, one built by analogy with a form of NaLi₅I₆.", "No moments survive from a start with parallel spins.", "The band gap is direct, at Γ."]}, "run_times": {"relaxation_and_ground_state": ["The learned potential PET-MAD, first guess at the structure, which DFT may not use (12 atoms): 11 s on 4 vCPUs (Intel Xeon).", "Our DFT code, r²SCAN+rVV10 single point, 2 runs (12 atoms, 3×3×3 k-mesh): 25 s and 64 s (spin-polarised) on 4 vCPUs (Intel Xeon).", "Our DFT code, r²SCAN+rVV10 single point (12 atoms, 5×5×5 k-mesh): 21 s on 16 vCPUs (Intel Xeon).", "Our DFT code, r²SCAN+rVV10 relaxation (12 atoms, 3×3×3 k-mesh, 14 steps): 1.7 min on 16 vCPUs (Intel Xeon).", "Our DFT code, r²SCAN+rVV10 single point with band energies, 2 runs (12 atoms, 3×3×3 k-mesh): 13 s (bands at 43 k-points) and 28 s (bands at 73 k-points) on 16 vCPUs (Intel Xeon).", "Our DFT code, r²SCAN+rVV10 single point with band energies (12 atoms, 3×3×3 k-mesh, bands at 15 k-points): 32 s on 4 vCPUs (Intel Xeon).", "Our DFT code, r²SCAN+rVV10+SOC single point with band energies, 2 runs (12 atoms, 3×3×3 k-mesh): 63 s (bands at 13 k-points) and 10 min (with a search for the band edges over many further k-points) on 16 vCPUs (Intel Xeon).", "Together these used 3.9 vCPU-hours."]}}